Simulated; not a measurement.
{"material": "P-4m2 InGaSb₂(100) [zincblende (110)] on P2₁3 ZrOS(110)", "family": "junctions of semiconductors and insulators", "design": {"substrate": "ZrOS", "film": "InGaSb2", "fit": 1}, "method": "One abrupt interface between two stoichiometric slabs in vacuum, at 0 K, with the film strained to the substrate. Indices are on the axes of each space group's standard setting. Each crystal was relaxed beforehand in r²SCAN+rVV10 in VASP. The learned potential PET-MAD ranked its faces and endings, and with D3 chose the arrangement, and but for magnetic metals and some other magnets set the film's thinning and inner displacements and each slab's far face, which DFT holds as they are. r²SCAN+rVV10 in our DFT code (PAW, 480 eV, dipole correction) relaxed up to 6 Å on each side of the interface, and the same atoms of each slab alone, for up to three pairs of endings. The values are those of the pair with the highest work of separation less the cost of its two cuts, which is the potential's less what the bare slabs gain in DFT. Band edges are those of the unstrained bulk crystals in HSE06, plus any spin–orbit shift from r²SCAN in VASP, lined up by the atoms' potentials in each slab's middle, and followed to the interface along any field there.", "check_against_measurements": {"summary": "The valence offsets were compared with published measurements on 103 pairs, whatever face was measured, and the conduction offsets on 40, many of them derived from measured gaps. They were 0.91 and 0.93 eV off (root mean square). Half of the valence offsets were within 0.38 eV, but 19 missed by over 1 eV, and the worst by 3.9 eV. Sorted afterwards, those with a face that is said to be made neutral by a partly filled plane, or with a warning of a field, did no better than predicting no change, and those with a gap of over 6 eV were about 1.2 eV off. The work and the dipole are unchecked. About a fifth of the library was added after this comparison: most of its magnets, ordered alloys and semimetals, every crystal of over 24 atoms, and those with Pr, Nd or a noble gas.", "properties": {"valence offset": {"bar": "missed, with a mean error in a change of 0.92 eV, against a bar of 0.35 and 1.76 for predicting no change", "least_change_taken_as_resolved": "0.95 eV"}, "conduction offset": {"bar": "missed, with a mean error in a change of 0.70 eV, against a bar of 0.35 and 1.42 for predicting no change", "least_change_taken_as_resolved": "0.95 eV"}}}, "warnings": ["Under this face, InGaSb₂'s ordered cell has planes with unlike shares of In and Ga, where a random alloy's are alike. So its bare levels and the values belong to this ordering and ending, and needn't be the alloy's.", "InGaSb₂ is a small ordered cell, which stands for a crystal whose mixed atoms are usually disordered. Its gap and band edges may differ from a random one's by a few tenths of an eV.", "Nothing tests how far the two crystals would react in time, or whether this interface could be grown. Other faces, endings or oxygen contents can give very different values."], "caution": "Some of these results are doubtful; see the notes after them.", "substrate": {"formula": "ZrOS", "space_group": "P2_13", "lattice_lengths_A": [5.708, 5.708, 5.708], "face": "(110)", "cells_in_the_ending": 1, "outer_planes_before_relaxing": "S, ZrOS at 0.7 Å, ZrO at 1.3 Å, ZrO at 2.0 Å", "on_the_relaxed_bare_face": "each element's outermost atom lies at a depth of 0.0 Å for S, 0.8 Å for O and 1.0 Å for Zr", "hse06_gap_eV": 3.48, "r2scan_rvv10_gap_without_spin_orbit_coupling_eV": 2.82, "spin_orbit_coupling_included": true, "bare_ionisation_energy_eV": 7.02, "bare_electron_affinity_eV": 3.54}, "film": {"formula": "InGaSb2", "space_group": "P-4m2", "lattice_lengths_A": [4.445, 4.445, 6.388], "face": "(100)", "cells_in_the_ending": 1, "outer_planes_before_relaxing": "GaSb, InSb at 2.2 Å", "on_the_relaxed_bare_face": "each element's outermost atom lies at a depth of 0.0 Å for Sb, 0.8 Å for Ga and 2.3 Å for In", "note": "The lattice lengths are the unstrained crystal's, and the bare levels the strained film's.", "hse06_gap_eV": 0.11, "r2scan_rvv10_gap_without_spin_orbit_coupling_eV": 0.06, "spin_orbit_coupling_included": true, "bare_ionisation_energy_eV": 4.68, "bare_electron_affinity_eV": 4.56}, "fit": "3 cells of InGaSb₂(100) on 2 of ZrOS(110), with [011] along [1-10], in 92.2 Å² and 180 atoms; the film is strained by +4.9% and +3.2% in the plane and −2.1% along its normal", "values": {"valence_offset_eV": 2.31, "conduction_offset_eV": -1.06, "work_of_separation_J_per_m2": 0.48, "shortest_distance_across_A": 2.48, "interface_dipole_eV": -0.03, "alignment": "straddling (type I), with the lower conduction edge in InGaSb₂ and the higher valence edge in InGaSb₂"}, "standard_errors": {}, "definitions": {"valence_offset_eV": "The film's valence edge less the substrate's.", "conduction_offset_eV": "The film's conduction edge less the substrate's.", "work_of_separation_J_per_m2": "The energy to part the interface into two relaxed slabs, with the film still strained.", "shortest_distance_across_A": "The shortest distance between an atom of the substrate and one of the film.", "interface_dipole_eV": "How far joining raises the film's levels against the substrate's, from where a common vacuum level puts them."}, "search": ["the learned potential PET-MAD, with D3's dispersion, relaxed 64 placings of 2 pairs of endings, and has a work of separation of 0.62 J/m² for this one", "ZrOS ends, before relaxing and in one cell of its face, in S, ZrOS at 0.7 Å, ZrO at 1.3 Å, ZrO at 2.0 Å", "InGaSb₂ ends, before relaxing and in one cell of its face, in GaSb, InSb at 2.2 Å", "InGaSb₂'s indices are on its ordered cell's axes, and its (100) is the (110) face of its parent zincblende"], "other_endings": ["in the same DFT with InGaSb₂ ending in InSb, GaSb at 2.2 Å, which ranks 0.02 J/m² behind: valence offset +2.37 eV, conduction offset −1.00 eV, dipole −0.07 eV and work of separation 0.46 J/m², with a bare ionisation energy of 4.57 eV for InGaSb₂ and In–O nearest across (its joined cell's furthest atom, of In, moved 0.97 Å; less sure, for next to no gap in the joined cell)"], "bonding": "shortest distance across 2.48 Å (Ga–S, the film's atom first); contacts within 1.17 times their covalent radii and 0.7 Å of both atoms' shortest: Ga–S 2.2 per nm² at 2.48–2.63 Å, Sb–Zr 2.2 per nm² at 2.99–3.15 Å", "structure": {"cell_A": [[0.0, 8.072, 0.0], [-11.416, 0.0, 0.0], [0.0, 0.0, 56.0]], "symbols": "S Zr O S Zr O O Zr Zr O S S S Zr O S Zr O O Zr Zr O S S S Zr O S Zr O O Zr Zr O S S S Zr O S Zr O O Zr Zr O S S S Zr O S Zr O O Zr Zr O S S S Zr O S Zr O O Zr Zr O S S S Zr O S Zr O O Zr Zr O S S S Zr O S Zr O O Zr Zr O S S S Zr O S Zr O O Zr Zr O S S S Zr O S Zr O O Zr Zr O S S In Sb Ga Sb In Sb Ga Sb In Sb Ga Sb In Sb Ga Sb In Sb Ga Sb In Sb Ga Sb In Sb Ga Sb In Sb Ga Sb In Sb Ga Sb In Sb Ga Sb In Sb Ga Sb In Sb Ga Sb In Sb Ga Sb In Sb Ga Sb In Sb Ga Sb", "substrate_atoms": 120, "positions_from_the_learned_potential_A": [[-0.58, 6.31, 7.37], [-0.98, 0.52, 8.39], [-3.36, 5.16, 8.15], [-5.43, 2.59, 7.87], [-1.86, 4.04, 8.7], [-2.5, 1.99, 8.69], [-5.07, 8.05, 9.41], [-4.64, 5.97, 9.42], [-3.89, 1.51, 10.12], [-0.54, 4.8, 10.08], [-2.39, 7.42, 10.17], [-3.32, 4.02, 10.81], [-0.5, 2.03, 11.42], [-1.0, 4.63, 12.13], [-3.4, 1.27, 12.14], [-5.23, 6.72, 12.13], [-1.83, 0.0, 12.7], [-2.31, 6.05, 12.9], [-5.17, 4.04, 13.39], [-4.69, 2.02, 13.58], [-3.88, 5.48, 14.15], [-0.54, 0.76, 14.15], [-2.38, 3.37, 14.15], [-3.33, 0.0, 14.82], [-0.47, 6.05, 15.5], [-1.02, 0.57, 16.17], [-3.39, 5.29, 16.17], [-5.24, 2.69, 16.17], [-1.83, 4.04, 16.74], [-2.31, 2.02, 16.93], [-5.17, 0.0, 17.42], [-4.69, 6.05, 17.61], [-3.88, 1.45, 18.19], [-0.54, 4.8, 18.19], [-2.38, 7.4, 18.19], [-3.33, 4.04, 18.86], [-0.47, 2.02, 19.54], [-1.02, 4.61, 20.2], [-3.39, 1.25, 20.2], [-5.24, 6.72, 20.2], [-1.83, 0.0, 20.78], [-2.31, 6.05, 20.97], [-5.17, 4.04, 21.46], [-4.7, 2.02, 21.61], [-3.88, 5.48, 22.24], [-0.53, 0.78, 22.18], [-2.39, 3.38, 22.26], [-3.34, 0.0, 23.0], [-0.53, 6.07, 23.48], [-0.97, 0.54, 24.13], [-3.46, 5.28, 24.37], [-5.24, 2.66, 24.2], [-1.82, 4.09, 24.84], [-2.19, 1.96, 25.04], [-5.36, 0.0, 25.59], [-4.87, 6.01, 25.73], [-3.86, 1.38, 25.91], [-0.69, 4.97, 26.16], [-2.69, 7.42, 26.83], [-3.49, 3.68, 27.09], [-6.29, 6.31, 7.37], [-6.69, 0.52, 8.39], [-9.07, 5.16, 8.15], [-11.14, 2.59, 7.87], [-7.57, 4.04, 8.7], [-8.2, 1.99, 8.69], [-10.78, 8.05, 9.41], [-10.35, 5.97, 9.42], [-9.59, 1.51, 10.12], [-6.25, 4.8, 10.08], [-8.1, 7.42, 10.17], [-9.03, 4.02, 10.81], [-6.21, 2.03, 11.42], [-6.71, 4.63, 12.13], [-9.11, 1.27, 12.14], [-10.94, 6.72, 12.13], [-7.54, 0.0, 12.7], [-8.02, 6.05, 12.9], [-10.88, 4.04, 13.39], [-10.39, 2.02, 13.58], [-9.58, 5.48, 14.15], [-6.25, 0.76, 14.15], [-8.09, 3.37, 14.15], [-9.03, 0.0, 14.82], [-6.18, 6.05, 15.5], [-6.73, 0.57, 16.17], [-9.1, 5.29, 16.17], [-10.94, 2.69, 16.17], [-7.54, 4.04, 16.74], [-8.02, 2.02, 16.93], [-10.88, 0.0, 17.42], [-10.39, 6.05, 17.61], [-9.58, 1.45, 18.19], [-6.25, 4.8, 18.19], [-8.09, 7.4, 18.19], [-9.03, 4.04, 18.86], [-6.18, 2.02, 19.54], [-6.73, 4.61, 20.2], [-9.1, 1.25, 20.2], [-10.94, 6.72, 20.2], [-7.54, 0.0, 20.78], [-8.02, 6.05, 20.97], [-10.88, 4.04, 21.46], [-10.37, 2.04, 21.6], [-9.59, 5.48, 22.16], [-6.26, 0.76, 22.23], [-8.07, 3.36, 22.22], [-9.09, 0.01, 22.93], [-6.21, 6.06, 23.54], [-6.82, 0.54, 24.21], [-9.18, 5.24, 24.2], [-10.93, 2.66, 24.22], [-7.55, 4.09, 24.8], [-7.95, 2.05, 25.12], [-11.13, 8.05, 25.67], [-10.5, 6.01, 25.57], [-9.61, 1.36, 26.07], [-6.27, 4.71, 26.14], [-8.27, 7.37, 26.24], [-9.34, 4.03, 26.99], [-3.25, 2.25, 47.89], [-2.16, 7.83, 48.63], [-2.96, 6.68, 46.35], [-1.91, 4.15, 46.31], [-2.99, 2.61, 44.14], [-2.07, 7.95, 44.14], [-2.99, 6.66, 41.96], [-1.94, 4.1, 41.96], [-2.99, 2.61, 39.79], [-2.07, 7.95, 39.79], [-2.99, 6.66, 37.61], [-1.94, 4.1, 37.61], [-2.99, 2.61, 35.44], [-2.07, 7.95, 35.44], [-3.01, 6.68, 33.27], [-1.93, 4.13, 33.26], [-2.99, 2.64, 31.1], [-2.06, 8.03, 31.14], [-3.13, 6.72, 29.11], [-1.9, 4.21, 28.99], [-7.05, 4.94, 47.89], [-5.96, 2.45, 48.63], [-6.77, 1.3, 46.35], [-5.71, 6.84, 46.31], [-6.8, 5.3, 44.14], [-5.88, 2.57, 44.14], [-6.79, 1.28, 41.96], [-5.75, 6.79, 41.96], [-6.8, 5.3, 39.79], [-5.88, 2.57, 39.79], [-6.79, 1.28, 37.61], [-5.75, 6.79, 37.61], [-6.8, 5.3, 35.44], [-5.88, 2.57, 35.44], [-6.79, 1.26, 33.29], [-5.76, 6.77, 33.23], [-6.81, 5.34, 30.99], [-5.85, 2.63, 31.14], [-6.93, 0.93, 29.47], [-5.78, 6.72, 28.74], [-10.86, 7.64, 47.89], [-9.77, 5.14, 48.63], [-10.57, 3.99, 46.35], [-9.52, 1.45, 46.31], [-10.6, 7.99, 44.14], [-9.68, 5.26, 44.14], [-10.6, 3.97, 41.96], [-9.55, 1.41, 41.96], [-10.6, 7.99, 39.79], [-9.68, 5.26, 39.79], [-10.6, 3.97, 37.61], [-9.55, 1.41, 37.61], [-10.6, 7.99, 35.44], [-9.68, 5.26, 35.44], [-10.59, 3.93, 33.29], [-9.54, 1.38, 33.26], [-10.64, 7.88, 31.19], [-9.68, 5.22, 31.12], [-10.45, 3.72, 29.03], [-9.56, 1.21, 29.01]], "relaxed_positions_A": [[-0.58, 6.31, 7.37], [-0.98, 0.52, 8.39], [-3.36, 5.16, 8.15], [-5.43, 2.59, 7.87], [-1.86, 4.04, 8.7], [-2.5, 1.99, 8.69], [-5.07, 8.05, 9.41], [-4.64, 5.97, 9.42], [-3.89, 1.51, 10.12], [-0.54, 4.8, 10.08], [-2.39, 7.42, 10.17], [-3.32, 4.02, 10.81], [-0.5, 2.03, 11.42], [-1.0, 4.63, 12.13], [-3.4, 1.27, 12.14], [-5.23, 6.72, 12.13], [-1.83, 0.0, 12.7], [-2.31, 6.05, 12.9], [-5.17, 4.04, 13.39], [-4.69, 2.02, 13.58], [-3.88, 5.48, 14.15], [-0.54, 0.76, 14.15], [-2.38, 3.37, 14.15], [-3.33, 0.0, 14.82], [-0.47, 6.05, 15.5], [-1.02, 0.57, 16.17], [-3.39, 5.29, 16.17], [-5.24, 2.69, 16.17], [-1.83, 4.04, 16.74], [-2.31, 2.02, 16.93], [-5.17, 0.0, 17.42], [-4.69, 6.05, 17.61], [-3.88, 1.45, 18.19], [-0.54, 4.8, 18.19], [-2.38, 7.4, 18.19], [-3.33, 4.04, 18.86], [-0.47, 2.02, 19.54], [-1.02, 4.61, 20.2], [-3.39, 1.25, 20.2], [-5.24, 6.72, 20.2], [-1.83, 0.0, 20.78], [-2.31, 6.05, 20.97], [-5.17, 4.04, 21.46], [-4.7, 2.02, 21.64], [-3.87, 5.48, 22.27], [-0.54, 0.78, 22.21], [-2.39, 3.38, 22.24], [-3.33, 0.0, 22.95], [-0.49, 6.08, 23.48], [-0.96, 0.53, 24.22], [-3.42, 5.31, 24.32], [-5.25, 2.66, 24.16], [-1.82, 4.1, 24.88], [-2.2, 2.0, 24.97], [-5.3, 0.02, 25.6], [-4.8, 6.02, 25.75], [-3.83, 1.46, 25.94], [-0.62, 4.99, 26.13], [-2.53, 7.45, 26.62], [-3.62, 3.7, 26.94], [-6.29, 6.31, 7.37], [-6.69, 0.52, 8.39], [-9.07, 5.16, 8.15], [-11.14, 2.59, 7.87], [-7.57, 4.04, 8.7], [-8.2, 1.99, 8.69], [-10.78, 8.05, 9.41], [-10.35, 5.97, 9.42], [-9.59, 1.51, 10.12], [-6.25, 4.8, 10.08], [-8.1, 7.42, 10.17], [-9.03, 4.02, 10.81], [-6.21, 2.03, 11.42], [-6.71, 4.63, 12.13], [-9.11, 1.27, 12.14], [-10.94, 6.72, 12.13], [-7.54, 0.0, 12.7], [-8.02, 6.05, 12.9], [-10.88, 4.04, 13.39], [-10.39, 2.02, 13.58], [-9.58, 5.48, 14.15], [-6.25, 0.76, 14.15], [-8.09, 3.37, 14.15], [-9.03, 0.0, 14.82], [-6.18, 6.05, 15.5], [-6.73, 0.57, 16.17], [-9.1, 5.29, 16.17], [-10.94, 2.69, 16.17], [-7.54, 4.04, 16.74], [-8.02, 2.02, 16.93], [-10.88, 0.0, 17.42], [-10.39, 6.05, 17.61], [-9.58, 1.45, 18.19], [-6.25, 4.8, 18.19], [-8.09, 7.4, 18.19], [-9.03, 4.04, 18.86], [-6.18, 2.02, 19.54], [-6.73, 4.61, 20.2], [-9.1, 1.25, 20.2], [-10.94, 6.72, 20.2], [-7.54, 0.0, 20.78], [-8.02, 6.05, 20.97], [-10.88, 4.04, 21.46], [-10.38, 2.03, 21.64], [-9.58, 5.47, 22.2], [-6.26, 0.75, 22.21], [-8.08, 3.36, 22.22], [-9.07, 0.01, 22.91], [-6.19, 6.07, 23.54], [-6.76, 0.52, 24.23], [-9.13, 5.26, 24.2], [-10.91, 2.66, 24.25], [-7.51, 4.1, 24.88], [-7.91, 2.03, 25.09], [-11.02, 8.07, 25.68], [-10.43, 6.02, 25.58], [-9.51, 1.39, 26.13], [-6.27, 4.79, 26.18], [-8.2, 7.36, 26.3], [-9.25, 4.03, 26.94], [-2.51, 2.3, 47.93], [-1.42, 7.87, 48.67], [-2.23, 6.72, 46.39], [-1.17, 4.19, 46.35], [-2.26, 2.65, 44.18], [-1.33, 7.99, 44.18], [-2.25, 6.7, 42.0], [-1.2, 4.14, 42.0], [-2.26, 2.65, 39.83], [-1.33, 7.99, 39.83], [-2.25, 6.7, 37.65], [-1.2, 4.14, 37.65], [-2.26, 2.65, 35.48], [-1.33, 7.99, 35.48], [-2.23, 6.71, 33.28], [-1.21, 4.14, 33.31], [-2.17, 2.71, 31.06], [-1.37, 8.0, 31.06], [-2.38, 6.46, 29.06], [-1.14, 3.97, 28.78], [-6.31, 4.99, 47.93], [-5.23, 2.49, 48.67], [-6.03, 1.34, 46.39], [-4.97, 6.88, 46.35], [-6.06, 5.34, 44.18], [-5.14, 2.61, 44.18], [-6.05, 1.32, 42.0], [-5.01, 6.83, 42.0], [-6.06, 5.34, 39.83], [-5.14, 2.61, 39.83], [-6.05, 1.32, 37.65], [-5.01, 6.83, 37.65], [-6.06, 5.34, 35.48], [-5.14, 2.61, 35.48], [-6.07, 1.3, 33.32], [-4.99, 6.82, 33.29], [-6.06, 5.34, 31.11], [-5.07, 2.65, 31.19], [-6.23, 0.99, 29.49], [-5.1, 6.71, 28.81], [-10.12, 7.68, 47.93], [-9.03, 5.18, 48.67], [-9.84, 4.03, 46.39], [-8.78, 1.5, 46.35], [-9.87, 8.03, 44.18], [-8.94, 5.3, 44.18], [-9.86, 4.01, 42.0], [-8.81, 1.45, 42.0], [-9.87, 8.03, 39.83], [-8.94, 5.3, 39.83], [-9.86, 4.01, 37.65], [-8.81, 1.45, 37.65], [-9.87, 8.03, 35.48], [-8.94, 5.3, 35.48], [-9.87, 4.0, 33.33], [-8.83, 1.44, 33.29], [-9.95, 7.97, 31.18], [-8.88, 5.35, 31.24], [-9.92, 3.87, 29.32], [-8.86, 1.41, 29.05]], "largest_force_eV_per_A": 0.042}, "notes_on_the_results": {"warnings": ["r²SCAN inverts InGaSb₂'s bands, at least with spin–orbit coupling, so its shifts are those of its p and s levels at Γ, which were told apart once beforehand. Its edges are less sure for that."]}, "run_times": ["structure search with the learned potential PET-MAD and D3 (180 atoms): 385 s on 16 vCPUs (AMD EPYC).", "r²SCAN+rVV10 potentials and edges of a bulk crystal in our DFT code, 2 runs (4 to 12 atoms): 4 to 5 s each on 16 vCPUs (AMD EPYC).", "HSE06 band edges of a bulk crystal in our DFT code, 2 runs (4 to 12 atoms): 6 to 12 s each on 16 vCPUs (AMD EPYC).", "r²SCAN+rVV10 relaxation of a slab in our DFT code, 6 runs (60 to 180 atoms): 52 to 2,751 s each on 16 vCPUs (AMD EPYC, Intel Xeon).", "r²SCAN+rVV10 single point of a slab in our DFT code, 5 runs (60 to 180 atoms): 45 to 313 s each on 16 vCPUs (AMD EPYC, Intel Xeon)."]}